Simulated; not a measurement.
{"formula": "Ba5P8", "space_group": "C2/m", "property": "band gap", "method": {"name": "HSE06, without phonons or spin–orbit coupling, but for the values that name the coupling", "program": "dft", "known_error": "In our tests on 150 semiconductors to which it gave 1 to 4 eV, HSE06 missed the measured gap by 0.3 eV on average, and was up to about 1 eV too narrow in ionic ones."}, "notes": ["HSE06's band edges were sought on its k-mesh, at points where the ground state's bands lie at or near their edges, and where its own levels pointed to a narrower gap. So a place that symmetry doesn't fix is usually taken from those bands, and is only rough.", "Coordinates of k are in the reciprocal axes of the conventional cell."], "values": {"band_gap_eV": 1.47, "gap_type": "indirect", "valence_top_at": "near k = (0.64, 0, −0.42)", "conduction_bottom_at": "zone-boundary point k = (0, 0, 0.5)", "least_direct_gap_eV": 1.68, "least_direct_gap_at": "zone-boundary point k = (0.5, 0.5, −0.5)", "band_gap_with_spin_orbit_eV": 1.46}, "structure": {"cell": {"a": 7.588, "b": 12.985, "c": 8.203, "beta": 108.06}, "sites": [["Ba", "2a", 0, 0, 0], ["Ba", "4g", 0, 0.3225, 0], ["Ba", "4h", 0, 0.1645, 0.5], ["P", "4i", 0.3016, 0, 0.7364], ["P", "4i", 0.4481, 0, 0.3416], ["P", "8j", 0.216, 0.359, 0.7292]], "relaxed_in": "r²SCAN+rVV10", "starting_structure": "a guess, made by putting other elements into another crystal's structure, and relaxing or resizing it with learned potentials"}, "ground_state": {"method": "r²SCAN+rVV10", "program": "dft", "energy_above_hull_meV_per_atom": 89, "band_gap_eV": 1.05, "magnetic_order": "none"}, "notes_on_the_results": {"notes": ["The gap with spin–orbit coupling is HSE06's, less the 0.01 eV that the coupling takes from the gap in r²SCAN on this structure."]}, "run_times": {"this_property": ["HSE06 single point with band energies (13 atoms, 45 k-points, bands at 9 k-points): 22 s on 16 vCPUs (AMD EPYC).", "r²SCAN single point, 2 runs (13 atoms): 8 s (3×3×3 k-mesh) and 18 s (96 k-points) on 4 vCPUs (AMD EPYC).", "r²SCAN single point with band energies, 2 runs (13 atoms, 3×3×3 k-mesh): 8 s (bands at 62 k-points) and 9 s (bands at 77 k-points) on 16 vCPUs (AMD EPYC).", "r²SCAN single point with band energies (13 atoms, 3×3×3 k-mesh, bands at 30 k-points): 17 s on 4 vCPUs (AMD EPYC).", "r²SCAN+SOC single point with band energies (13 atoms, 3×3×3 k-mesh, with a search for the band edges over many further k-points): 13 s on 16 vCPUs (AMD EPYC).", "Together these used 17 vCPU-minutes.", "Of these, the runs added for a study of the band edges with spin–orbit coupling (methods run: r²SCAN, r²SCAN+SOC) used 11 vCPU-minutes.", "A calculation may also rest on runs that weren't added for it."]}}